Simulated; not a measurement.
{"material": "P6₃/mmc Re(10-11) on R-3 MgTiO₃(01-12)", "family": "metals on semiconductors and insulators", "design": {"substrate": "MgTiO3", "film": "Re", "fit": 1}, "method": "One abrupt interface between two stoichiometric slabs in vacuum, at 0 K, with the film strained to the substrate. Indices are on the axes of each space group's standard setting. Each crystal was relaxed beforehand in r²SCAN+rVV10 in VASP. The learned potential PET-MAD ranked its faces and endings, and with D3 chose the arrangement, and but for magnetic metals and some other magnets set the film's thinning and inner displacements and each slab's far face, which DFT holds as they are. r²SCAN+rVV10 in our DFT code (PAW, 480 eV, dipole correction) relaxed up to 6 Å on each side of the interface, and the same atoms of each slab alone, for up to three pairs of endings. The values are those of the pair with the highest work of separation less the cost of its two cuts, which is the potential's less what the bare slabs gain in DFT. Band edges are those of the unstrained bulk crystals in HSE06, plus any spin–orbit shift from r²SCAN in VASP, lined up by the atoms' potentials in each slab's middle, and followed to the interface along any field there.", "check_against_measurements": {"summary": "The barriers were compared with published measurements on 249 pairs, whatever face was measured and with a pair's two barriers related by its measured gap, and were 0.45 eV off for electrons and 0.53 for holes (root mean square), with the largest misses on wide gaps. Their differences between two substrates under one metal beat predicting none, though for electrons only narrowly without the gaps of over 5 eV, but those between two metals on one substrate didn't: they were 0.44 eV off against 0.38, though 70% of those measured at 0.2 eV or more had the right sign. The works were compared with those of 62 pairs, mostly from liquid drops on ceramics or glass and then raised by 28% (the median by which the solid metals' calculated surface energies exceed their liquids' measured surface tensions), and were 0.76 J/m² too high on average, most of all on nitrides, SiC and diamond, and their differences were worse than predicting none (1.04 against 0.54 J/m²). The dipole is unchecked. Where two metals' barriers were calculated to differ by 0.65 eV or more, the measured difference was typically a third of that, so a ranking of metals is the calculation's, and may not hold in real contacts. The 25 electron barriers that were calculated at 0.6 eV or less, with 1.5 eV or more for holes, were 0.5 eV too low on average. About a fifth of the library was added after this comparison: most of its magnets, ordered alloys and semimetals, every crystal of over 24 atoms, and those with Pr, Nd or a noble gas. Eleven electron barriers with those metals, seven of them Cr's, were then 0.77 eV off, or 0.43 without Cr on BN, which was 2.2 eV too low. Three more were stopped unfinished.", "properties": {"electron barrier": {"bar": "missed, with an error in a change of substrate of 0.63 eV, against a bar of 0.40 and 1.31 for predicting no change", "least_change_taken_as_resolved": "0.65 eV"}, "hole barrier": {"bar": "missed, with an error in a change of substrate of 0.80 eV, against a bar of 0.40 and 1.71 for predicting no change", "least_change_taken_as_resolved": "0.8 eV"}}, "failed": {"a barrier's change between two metals on one substrate": "an error of 0.44 eV, against a bar of 0.40 and 0.38 for predicting no change", "work of separation": "an error in a change of 1.04 J/m², against a bar of 0.45 and 0.54 for predicting no change"}}, "known_limit": "Against measurements of liquid metals on crystals with a gap, this method's works of separation did worse than predicting no change. They are those of ideal, clean faces, and can be many times the measured ones, above all on diamond, SiC and nitrides. Our DFT code often warns that a k-mesh, which is shifted off Γ, lacks the crystal's symmetry. For 107 bulk crystals with that warning, the HSE06 gaps were within 0.1 eV of VASP's. Its effect on the slabs is untested.", "warnings": ["Nothing tests how far the two crystals would react in time, or whether this interface could be grown. Other faces, endings or oxygen contents can give very different values."], "substrate": {"formula": "MgTiO3", "space_group": "R-3", "lattice_lengths_A": [5.045, 5.045, 13.805], "face": "(01-12)", "cells_in_the_ending": 1, "outer_planes_before_relaxing": "O₂, MgTi at 0.4 Å, O₂ at 1.2 Å, MgTiO at 2.1 Å", "on_the_relaxed_bare_face": "each element's outermost atom lies at a depth of 0.0 Å for O, 0.4 Å for Mg and 0.5 Å for Ti", "hse06_gap_eV": 5.27, "r2scan_rvv10_gap_without_spin_orbit_coupling_eV": 4.02, "spin_orbit_coupling_included": false, "bare_ionisation_energy_eV": 7.64, "bare_electron_affinity_eV": 2.37}, "film": {"formula": "Re", "space_group": "P6_3/mmc", "lattice_lengths_A": [2.751, 2.751, 4.448], "face": "(10-11)", "cells_in_the_ending": 1, "outer_planes_before_relaxing": "Re, Re at 0.4 Å, Re at 2.1 Å, Re at 2.5 Å", "note": "The lattice lengths are the unstrained crystal's, and the bare levels the strained film's.", "bare_work_function_eV": 5.11}, "fit": "4 cells of Re(10-11) on 2 of MgTiO₃(01-12), with [1-210] along [01-1-1], in 54.9 Å² and 148 atoms; the film is strained by +0.0% and −1.0% in the plane and +0.5% along its normal", "values": {"electron_barrier_eV": 1.48, "hole_barrier_eV": 3.78, "work_of_separation_J_per_m2": 2.19, "shortest_distance_across_A": 1.98, "interface_dipole_eV": 1.26}, "standard_errors": {}, "definitions": {"electron_barrier_eV": "The substrate's conduction edge less the Fermi level.", "hole_barrier_eV": "The Fermi level less the substrate's valence edge.", "work_of_separation_J_per_m2": "The energy to part the interface into two relaxed slabs, with the film still strained.", "shortest_distance_across_A": "The shortest distance between an atom of the substrate and one of the film.", "interface_dipole_eV": "How far joining raises the film's levels against the substrate's, from where a common vacuum level puts them."}, "search": ["the learned potential PET-MAD, with D3's dispersion, relaxed 32 placings, and has a work of separation of 2.50 J/m² for this one", "MgTiO₃ ends, before relaxing and in one cell of its face, in O₂, MgTi at 0.4 Å, O₂ at 1.2 Å, MgTiO at 2.1 Å", "Re ends, before relaxing and in one cell of its face, in Re, Re at 0.4 Å, Re at 2.1 Å, Re at 2.5 Å"], "other_endings": [], "bonding": "shortest distance across 1.98 Å (Re–O, the film's atom first); contacts within 1.17 times their covalent radii and 0.7 Å of both atoms' shortest: Re–O 7.3 per nm² at 1.98–2.04 Å, Re–Ti 5.5 per nm² at 2.80–3.36 Å, Re–Mg 3.6 per nm² at 3.15–3.32 Å", "structure": {"cell_A": [[0.0, 5.446, 0.0], [-10.089, 0.0, 0.0], [0.0, 0.0, 43.2]], "symbols": "O O Ti Mg O O Mg Ti O O O O Ti Mg O O Mg Ti O O O O Ti Mg O O Mg Ti O O O O Ti Mg O O Mg Ti O O O O Ti Mg O O Mg Ti O O O O Ti Mg O O Mg Ti O O O O Ti Mg O O Mg Ti O O O O Ti Mg O O Mg Ti O O O O Ti Mg O O Mg Ti O O O O Ti Mg O O Mg Ti O O Re Re Re Re Re Re Re Re Re Re Re Re Re Re Re Re Re Re Re Re Re Re Re Re Re Re Re Re Re Re Re Re Re Re Re Re Re Re Re Re Re Re Re Re Re Re Re Re", "substrate_atoms": 100, "positions_from_the_learned_potential_A": [[-0.71, 3.89, 6.7], [-1.61, 1.09, 6.82], [-5.23, 0.08, 7.22], [-2.39, 2.95, 7.13], [-3.98, 1.64, 7.69], [-3.46, 4.52, 7.85], [-4.98, 3.15, 8.59], [-2.63, 0.56, 8.58], [-0.84, 5.25, 8.95], [-1.81, 2.48, 9.07], [-3.24, 0.66, 10.33], [-4.2, 3.35, 10.47], [-2.51, 2.6, 10.76], [-0.0, 5.29, 10.78], [-1.53, 4.0, 11.5], [-0.98, 1.43, 11.59], [-2.52, 0.13, 12.31], [-0.0, 2.84, 12.32], [-3.36, 2.08, 12.61], [-4.35, 4.78, 12.72], [-0.7, 2.99, 14.05], [-1.68, 0.24, 14.16], [-5.04, 4.92, 14.45], [-2.52, 2.19, 14.46], [-4.06, 0.89, 15.18], [-3.51, 3.77, 15.28], [-5.04, 2.47, 16.01], [-2.52, 5.18, 16.01], [-0.84, 4.41, 16.3], [-1.83, 1.67, 16.42], [-3.22, 5.33, 17.74], [-4.2, 2.58, 17.86], [-2.52, 1.81, 18.14], [-0.0, 4.52, 18.15], [-1.54, 3.22, 18.87], [-0.98, 0.67, 18.98], [-2.53, 4.81, 19.69], [-10.08, 2.07, 19.68], [-3.36, 1.31, 19.99], [-4.35, 4.0, 20.13], [-0.72, 2.25, 21.4], [-1.71, 4.91, 21.53], [-5.07, 4.08, 21.82], [-2.53, 1.46, 21.84], [-4.08, 0.08, 22.59], [-3.56, 2.99, 22.77], [-4.98, 1.64, 23.42], [-2.6, 4.52, 23.47], [-0.91, 3.65, 23.66], [-1.7, 0.89, 23.69], [-5.75, 3.89, 6.7], [-6.65, 1.09, 6.82], [-0.19, 0.08, 7.22], [-7.44, 2.95, 7.13], [-9.03, 1.64, 7.69], [-8.5, 4.52, 7.85], [-10.02, 3.15, 8.59], [-7.67, 0.56, 8.58], [-5.89, 5.25, 8.95], [-6.85, 2.48, 9.07], [-8.28, 0.66, 10.33], [-9.24, 3.35, 10.47], [-7.55, 2.6, 10.76], [-5.05, 5.29, 10.78], [-6.58, 4.0, 11.5], [-6.03, 1.43, 11.59], [-7.57, 0.13, 12.31], [-5.04, 2.84, 12.32], [-8.41, 2.08, 12.61], [-9.39, 4.78, 12.72], [-5.74, 2.99, 14.05], [-6.73, 0.24, 14.16], [-10.09, 4.92, 14.45], [-7.57, 2.19, 14.46], [-9.11, 0.89, 15.18], [-8.55, 3.77, 15.28], [-10.09, 2.47, 16.01], [-7.57, 5.18, 16.01], [-5.89, 4.41, 16.3], [-6.87, 1.67, 16.42], [-8.26, 5.33, 17.74], [-9.25, 2.58, 17.86], [-7.57, 1.81, 18.14], [-5.04, 4.52, 18.15], [-6.58, 3.21, 18.88], [-6.03, 0.65, 18.98], [-7.57, 4.79, 19.69], [-5.04, 2.05, 19.68], [-8.41, 1.31, 20.0], [-9.41, 4.02, 20.1], [-5.71, 2.17, 21.41], [-6.73, 4.82, 21.53], [-0.05, 4.16, 21.8], [-7.52, 1.38, 21.85], [-9.1, 0.08, 22.61], [-8.6, 2.95, 22.63], [-10.05, 1.75, 23.29], [-7.65, 4.38, 23.43], [-6.07, 3.35, 23.67], [-6.69, 0.62, 23.73], [-8.3, 1.41, 36.5], [-0.9, 1.42, 36.22], [-9.43, 2.78, 34.49], [-2.05, 2.78, 34.2], [-0.45, 1.42, 32.38], [-3.16, 1.41, 32.03], [-1.6, 2.75, 30.29], [-9.33, 1.4, 29.93], [-2.73, 1.34, 28.16], [-0.41, 2.7, 27.89], [-8.93, 1.59, 26.14], [-1.61, 1.13, 25.63], [-3.25, 2.77, 36.5], [-5.95, 2.78, 36.22], [-4.38, 4.14, 34.49], [-7.1, 4.14, 34.2], [-5.5, 2.78, 32.38], [-8.2, 2.78, 32.03], [-6.64, 4.16, 30.28], [-4.28, 2.8, 29.92], [-7.74, 2.84, 28.13], [-5.46, 4.2, 27.85], [-3.68, 2.69, 26.11], [-6.3, 3.09, 25.68], [-8.3, 4.13, 36.5], [-0.9, 4.14, 36.22], [-9.43, 0.06, 34.49], [-2.05, 0.05, 34.2], [-0.45, 4.14, 32.38], [-3.16, 4.14, 32.03], [-1.56, 0.03, 30.25], [-9.33, 4.13, 29.92], [-2.7, 4.07, 28.12], [-0.38, 5.43, 27.73], [-8.71, 4.22, 26.1], [-1.2, 3.73, 25.67], [-3.25, 0.05, 36.5], [-5.95, 0.06, 36.22], [-4.38, 1.42, 34.49], [-7.1, 1.42, 34.2], [-5.5, 0.05, 32.38], [-8.2, 0.05, 32.03], [-6.61, 1.44, 30.27], [-4.28, 0.07, 29.94], [-7.77, 0.13, 28.16], [-5.41, 1.49, 27.79], [-3.87, 5.3, 26.07], [-6.57, 0.42, 25.69]], "relaxed_positions_A": [[-0.71, 3.89, 6.7], [-1.61, 1.09, 6.82], [-5.23, 0.08, 7.22], [-2.39, 2.95, 7.13], [-3.98, 1.64, 7.69], [-3.46, 4.52, 7.85], [-4.98, 3.15, 8.59], [-2.63, 0.56, 8.58], [-0.84, 5.25, 8.95], [-1.81, 2.48, 9.07], [-3.24, 0.66, 10.33], [-4.2, 3.35, 10.47], [-2.51, 2.6, 10.76], [-0.0, 5.29, 10.78], [-1.53, 4.0, 11.5], [-0.98, 1.43, 11.59], [-2.52, 0.13, 12.31], [0.0, 2.84, 12.32], [-3.36, 2.08, 12.61], [-4.35, 4.78, 12.72], [-0.7, 2.99, 14.05], [-1.68, 0.24, 14.16], [-5.04, 4.92, 14.45], [-2.52, 2.19, 14.46], [-4.06, 0.89, 15.18], [-3.51, 3.77, 15.28], [-5.04, 2.47, 16.01], [-2.52, 5.18, 16.01], [-0.84, 4.41, 16.3], [-1.83, 1.67, 16.42], [-3.22, 5.33, 17.74], [-4.2, 2.58, 17.86], [-2.52, 1.81, 18.14], [0.0, 4.52, 18.15], [-1.55, 3.22, 18.86], [-0.98, 0.67, 18.97], [-2.53, 4.8, 19.71], [-10.08, 2.07, 19.69], [-3.37, 1.31, 19.99], [-4.36, 3.99, 20.14], [-0.73, 2.25, 21.4], [-1.7, 4.93, 21.54], [-5.08, 4.09, 21.84], [-2.53, 1.47, 21.85], [-4.08, 0.09, 22.58], [-3.56, 3.01, 22.77], [-5.0, 1.65, 23.37], [-2.64, 4.55, 23.51], [-0.94, 3.66, 23.67], [-1.71, 0.9, 23.73], [-5.75, 3.89, 6.7], [-6.65, 1.09, 6.82], [-0.19, 0.08, 7.22], [-7.44, 2.95, 7.13], [-9.03, 1.64, 7.69], [-8.5, 4.52, 7.85], [-10.02, 3.15, 8.59], [-7.67, 0.56, 8.58], [-5.89, 5.25, 8.95], [-6.85, 2.48, 9.07], [-8.28, 0.66, 10.33], [-9.24, 3.35, 10.47], [-7.55, 2.6, 10.76], [-5.05, 5.29, 10.78], [-6.58, 4.0, 11.5], [-6.03, 1.43, 11.59], [-7.57, 0.13, 12.31], [-5.04, 2.84, 12.32], [-8.41, 2.08, 12.61], [-9.39, 4.78, 12.72], [-5.74, 2.99, 14.05], [-6.73, 0.24, 14.16], [-10.09, 4.92, 14.45], [-7.57, 2.19, 14.46], [-9.11, 0.89, 15.18], [-8.55, 3.77, 15.28], [-10.09, 2.47, 16.01], [-7.57, 5.18, 16.01], [-5.89, 4.41, 16.3], [-6.87, 1.67, 16.42], [-8.26, 5.33, 17.74], [-9.25, 2.58, 17.86], [-7.57, 1.81, 18.14], [-5.04, 4.52, 18.15], [-6.58, 3.21, 18.87], [-6.03, 0.65, 18.97], [-7.57, 4.79, 19.7], [-5.05, 2.05, 19.69], [-8.42, 1.31, 20.0], [-9.41, 4.02, 20.11], [-5.73, 2.18, 21.42], [-6.73, 4.84, 21.54], [-0.05, 4.17, 21.81], [-7.55, 1.36, 21.87], [-9.11, 0.08, 22.64], [-8.61, 2.95, 22.65], [-10.06, 1.74, 23.29], [-7.68, 4.36, 23.53], [-6.06, 3.36, 23.7], [-6.7, 0.61, 23.77], [-8.16, 1.38, 36.55], [-0.76, 1.38, 36.27], [-9.28, 2.74, 34.54], [-1.91, 2.74, 34.24], [-0.31, 1.38, 32.42], [-3.02, 1.38, 32.07], [-1.47, 2.74, 30.31], [-9.2, 1.35, 29.98], [-2.6, 1.3, 28.25], [-0.31, 2.64, 27.92], [-8.82, 1.51, 26.18], [-1.61, 1.13, 25.69], [-3.11, 2.74, 36.55], [-5.81, 2.74, 36.27], [-4.24, 4.11, 34.54], [-6.96, 4.1, 34.24], [-5.36, 2.74, 32.42], [-8.06, 2.74, 32.07], [-6.51, 4.11, 30.32], [-4.15, 2.77, 29.96], [-7.64, 2.76, 28.17], [-5.37, 4.15, 27.92], [-3.56, 2.71, 26.17], [-6.15, 3.06, 25.72], [-8.16, 4.1, 36.55], [-0.76, 4.11, 36.27], [-9.28, 0.02, 34.54], [-1.91, 0.02, 34.24], [-0.31, 4.1, 32.42], [-3.02, 4.1, 32.07], [-1.44, 0.01, 30.31], [-9.2, 4.09, 29.95], [-2.58, 4.07, 28.11], [-0.25, 5.41, 27.77], [-8.65, 4.1, 26.14], [-1.03, 3.71, 25.65], [-3.11, 0.01, 36.55], [-5.81, 0.02, 36.27], [-4.24, 1.38, 34.54], [-6.96, 1.38, 34.24], [-5.36, 0.02, 32.42], [-8.06, 0.02, 32.07], [-6.48, 1.39, 30.3], [-4.16, 0.03, 29.98], [-7.61, 0.05, 28.21], [-5.26, 1.44, 27.87], [-3.85, 5.31, 26.08], [-6.44, 0.43, 25.73]], "largest_force_eV_per_A": 0.075}, "run_times": ["structure search with the learned potential PET-MAD and D3 (148 atoms): 378 s on 16 vCPUs (AMD EPYC).", "r²SCAN+rVV10 potentials and edges of a bulk crystal in our DFT code (10 atoms): 5 s on 16 vCPUs (AMD EPYC).", "HSE06 band edges of a bulk crystal in our DFT code (10 atoms): 7 s on 16 vCPUs (AMD EPYC).", "r²SCAN+rVV10 relaxation of a slab in our DFT code, 3 runs (48 to 148 atoms): 93 to 2,232 s each on 16 vCPUs (Intel Xeon).", "r²SCAN+rVV10 single point of a slab in our DFT code, 3 runs (48 to 148 atoms): 70 to 317 s each on 16 vCPUs (AMD EPYC, Intel Xeon)."]}